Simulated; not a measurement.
{"formula": "RbAcMo2O8", "space_group": "P4/nnc", "property": "Bader charges", "method": {"name": "r²SCAN, with Bader's analysis of the density", "program": "our DFT code", "known_error": "In our tests on over 100 crystals, our DFT code's and VASP's mean charges of an element differed by 0.01 e in the median, and by about 0.3 e at most, in perchlorates, where our DFT code's match a calculation with all the electrons."}, "notes": ["A Bader charge is not an oxidation state: in a salt it's usually smaller, and in an alloy it also counts how the atoms share the space.", "Our own script averages the atoms' charges, and gives any maximum of the density on a bond between two like atoms of a non-metal or metalloid to those atoms.", "The values leave out spin–orbit coupling.", "The remaining notes are on the crystal's structure and ground state.", "In a wide-gap oxide of Ti, V, Nb, Ta, Mo or W, the gap in r²SCAN is typically 0 to 15% below the measured edge of absorption, by our tests."], "values": {"mean_charges_e": {"Rb": 0.9, "Ac": 2.43, "Mo": 2.72, "O": -1.1}, "mean_basin_volumes_Å3": {"Rb": 27.1, "Ac": 21.3, "Mo": 10.9, "O": 17.0}}, "structure": {"origin_choice": 2, "cell": {"a": 6.457, "c": 9.887}, "sites": [["Rb", "2a", 0.25, 0.25, 0.25], ["Ac", "2b", 0.25, 0.25, 0.75], ["Mo", "4d", 0.25, 0.75, 0], ["O", "16k", 0.0652, 0.6314, 0.1073]], "relaxed_in": "r²SCAN", "starting_structure": "a guess, made by putting other elements into another crystal's structure, and relaxing or resizing it with learned potentials"}, "ground_state": {"method": "r²SCAN", "program": "our DFT code", "energy_above_hull_meV_per_atom": 0, "magnetic_order": "none"}, "notes_on_the_results": {"notes": ["The remaining notes are on the crystal's structure and ground state.", "An estimate puts this formula's other structure higher. It rests on a stored DFT result in VASP's r²SCAN, shifted by a fit to the scale of our DFT code's r²SCAN. Only the shift depends on a structure that a learned potential relaxed."]}, "run_times": {"this_property": ["Our DFT code, r²SCAN single point with Bader charges (24 atoms, 96 k-points): 48 s on 4 vCPUs (Intel Xeon)."]}}